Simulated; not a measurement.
{"property": "migration barrier, by several methods", "host": "HfO2", "host_structure": "monoclinic", "defect": "vacancy of Hf", "charge": -4, "unpaired_electrons": 0, "definition": "One hop of an atom of Hf into the fully charged vacancy, over the second shortest distance between two sites of that element (in r²SCAN's perfect crystal, 3.42 Å), counted from the lower of its two ends. It had one elastic band, and no other path or form was sought, so it needn't be the barrier to long-range diffusion. That charge needn't be the stable one.", "in_every_method": "The structures are r²SCAN's, in fixed supercells on the host's r²SCAN lattice, and the other methods' values are at those. A method shares the doubts of those that it builds on. There is no zero-point, thermal or spin–orbit term, and the two functionals have no added dispersion term. The supercells have no spin polarisation. A charged cell has a uniform background, and no correction, which would nearly cancel in a barrier.", "check_against_measurements": "The measured barriers were in cubic halides, LiH, MgO and SrTiO₃, and all but one were under 1 eV, so they say little of other oxides, nitrides or higher charges, whose errors may be several times as large.", "methods": [{"method": "r²SCAN", "program": "dft", "how": "Plane-wave PAW DFT at 520 eV, in 240 sites. The structures were relaxed with Γ alone, and the value is from single points with one mean-value k-point.", "known_error": "It missed 18 measured barriers of vacancies in simple salts and oxides by 0.10 eV on average (at worst 0.34 too low).", "barrier_eV": 3.06, "energies_of_the_band's_images_as_relaxed_eV": [0.0, 1.09, 3.05, 1.33, 1.39, 1.02, 0.0]}, {"method": "HSE06", "program": "dft", "how": "r²SCAN's value, plus the change from r²SCAN to HSE06 in self-consistent single points, in 96 sites at 520 eV with 2×2×2 k-points.", "known_error": "It missed 18 measured barriers of vacancies in simple salts and oxides by 0.12 eV on average (at worst 0.38 too low).", "barrier_eV": 3.15}, {"method": "RPA+ on r²SCAN's orbitals", "program": "dft", "how": "r²SCAN's value, plus the change from r²SCAN to exact exchange with random-phase correlation and a local short-range correction, evaluated once on r²SCAN's orbitals. That is for the whole cell of 96 sites at 500 eV, without the cores' correlation, at the one k-point (½, ½, 0).", "known_error": "It missed 18 measured barriers of vacancies in simple salts and oxides by 0.09 eV on average (at worst 0.33 too low). Another k-point moved its change by up to 0.24 eV in a test with a small gap, and by 0.03 or less in four others.", "barrier_eV": 3.11, "each_run_with_its_scf": ["40.0 minutes on 60 vCPUs, with 37 GiB", "60.0 minutes on 60 vCPUs, with 37 GiB"]}, {"method": "RPA+ on HSE06's orbitals", "program": "dft", "how": "HSE06's value, plus the change from HSE06 to exact exchange with random-phase correlation and a local short-range correction, evaluated once on HSE06's orbitals. That is for the whole cell of 96 sites at 500 eV, without the cores' correlation, at the one k-point (½, ½, 0).", "known_error": "It missed 18 measured barriers of vacancies in simple salts and oxides by 0.09 eV on average (at worst 0.34 too low). Other k-points moved its change by up to 0.05 eV in five hops in Si and Ge.", "barrier_eV": 3.15, "each_run_with_its_scf": ["38.6 minutes on 60 vCPUs, with 60 GiB", "77.3 minutes on 60 vCPUs, with 60 GiB"]}, {"method": "CCSD(T) embedded in RPA+", "program": "dft", "how": "The value in RPA+ on HSE06's orbitals, plus the change when coupled cluster with singles, doubles and perturbative triples replaces it for 84 electrons on and around 2 Hf and 5 O, in the same cell and at the same k-point. It keeps about 8 to 11 virtual natural orbitals for each occupied one, with an MP2 correction for more. The rest of the crystal stays in RPA+.", "known_error": "It missed 18 measured barriers of vacancies in simple salts and oxides by 0.09 eV on average (at worst 0.34 too low). A larger region or more virtual orbitals moved it by up to 0.03 eV in five simple closed-shell hops.", "barrier_eV": 3.21, "each_run_with_its_scf_and_rpa": ["182.8 minutes on 60 vCPUs, with 87 GiB", "194.6 minutes on 60 vCPUs, with 86 GiB"]}], "warnings_in_those_runs": {"correlation_precision": "With these settings, the correlated method runs partly below double precision."}, "structures": {"about": "r²SCAN's places in the smaller cell, in Å, of the atoms near the change, at the minimum and then at the saddle, where like atoms are paired by nearness. A star marks CCSD(T)'s region.", "unit_cell_ang": [[5.114, 0.0, 0.0], [0.0, 5.182, 0.0], [-0.871, 0.0, 5.223]], "supercell_ang": [[-1.741, 0.0, 10.446], [9.357, 0.0, 5.223], [-0.871, 10.363, 5.223]], "atoms": ["Hf* 0.00 0.00 0.00 → 0.22 1.02 0.89", "O* 0.71 0.41 1.82 → 0.71 0.27 2.54", "Hf* 2.40 -0.49 2.05 → 2.50 -0.60 2.19", "O* -1.73 0.93 0.74 → -1.71 0.98 0.80", "O* 1.15 1.50 -0.79 → 1.17 1.67 -0.73", "O* 1.77 -1.13 0.09 → 1.70 -0.90 0.30", "O* -0.66 -1.50 -1.51 → -0.72 -1.59 -1.66", "O -1.09 -1.66 1.09 → -1.15 -1.71 1.14", "O -1.14 1.01 -1.76 → -1.20 1.11 -1.86", "O 1.32 -2.11 2.73 → 1.40 -2.24 2.72", "O 3.09 0.96 3.48 → 3.15 0.92 3.52", "O 1.41 3.18 2.76 → 1.45 2.89 2.50", "O 0.22 1.49 4.69 → 0.12 1.63 4.84", "O -1.17 3.67 0.95 → -1.08 3.52 0.89", "Hf -0.91 -0.03 5.08 → -0.89 -0.04 5.05", "O 3.53 1.06 0.87 → 3.50 1.09 0.89", "O -1.48 -1.58 3.69 → -1.50 -1.61 3.69", "O 0.86 -1.13 5.35 → 0.88 -1.12 5.34", "O -2.23 0.84 3.62 → -2.19 0.82 3.58", "Hf 1.86 2.51 4.56 → 1.83 2.45 4.52", "Hf -2.19 2.51 -0.50 → -2.24 2.53 -0.62"]}, "run_times": ["r²SCAN relaxation of the crystal, in the DFT code (12 atoms): 32 s on 16 vCPUs (AMD EPYC).", "r²SCAN relaxation, in the DFT code, 4 runs (95 to 239 atoms): 30 to 84 s each on 16 vCPUs (AMD EPYC).", "r²SCAN elastic band, in the DFT code, 2 runs (95 to 239 atoms): 116 to 227 s each on 32 vCPUs (AMD EPYC).", "r²SCAN single point, in the DFT code, 4 runs (95 to 239 atoms): 45 to 89 s each on 16 vCPUs (AMD EPYC).", "HSE06 single point, in the DFT code, 2 runs (95 atoms): 222 to 293 s each on 16 vCPUs (AMD EPYC, Intel Xeon).", "RPA+ single point on r²SCAN's orbitals, in the DFT code, 2 runs (95 atoms): 2,402 to 3,602 s each on 60 vCPUs (AMD EPYC, Intel Xeon).", "RPA+ single point on HSE06's orbitals, in the DFT code, 2 runs (95 atoms): 2,315 to 4,642 s each on 60 vCPUs (AMD EPYC, Intel Xeon).", "CCSD(T) within RPA+ single point on HSE06's orbitals, in the DFT code, 2 runs (95 atoms): 10,968 to 11,674 s each on 60 vCPUs (AMD EPYC, Intel Xeon)."]}